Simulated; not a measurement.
{"property": "segregation of a dopant, solute or vacancy to a planar fault", "host": "Cu", "host_structure": "fcc", "fault": "top of the slip by 1/6[1 1 -2] on (1 1 1)", "guest": "Au on a site of Cu", "series": ["Guests on sites of Cu at the top of the slip by 1/6[1 1 -2] on (1 1 1) in fcc Cu"], "definition": "A segregation energy is that of the cell with the guest at a site, less that with it at the reference, 11.4 Å from the fault's middle. A negative one means that the fault binds the guest. The crystal has slipped by 0.53 of the vector, where its energy is highest, so a negative one lowers the barrier to slip.", "method": "r²SCAN, with plane waves and PAW, in a fixed periodic cell of 132 sites, in which the faults lie 23 Å apart and the guest 8.8 Å from its images. The learned potential PET-MAD, which knows no charge, relaxed 15 starts, with the guest or its neighbours pushed off each site. r²SCAN relaxed every atom, from each ideal site, keeping each start's symmetry, with each atomic plane's centre held sideways. The plane waves faded out smoothly about a cutoff of 450 eV, with Gaussian smearing of 0.2 eV, and energies are taken to zero width. It was relaxed on 4×4×1 k-points, and its energy is on 7×7×2. The DFT code's search for lower electronic states ran on each final structure, on the coarser mesh, and included magnetic ones. PBEsol and RPBE repeated the main sites as single points on r²SCAN's structures, at 360 and 360 eV. The structures were scaled by 0.997 for PBEsol and 1.027 for RPBE, which brings the pure host to that functional's own volume. There is no spin–orbit coupling, and no vibration or temperature. Neighbours are listed out to 3.08 Å, or to 1.22 times the nearest one's distance if that is more.", "known_errors": "These segregation energies haven't been checked against measurements. Wider or longer cells, or denser k-meshes, moved the energies of ten substitutional solutes in nonmagnetic elemental metals by 0.005 eV (5%) on average, and at most by 0.02. Larger cells weren't tried in compounds. A search with three times the starts and no symmetry changed one of 13 cases drawn at random, none of them an interstitial, by over 0.01 eV. That was Ni in TiN, by 0.06, which can leave its site in several directions. A metal's expansion is an estimate, corrected by the finer mesh's stress and a guessed stiffness, and can differ by 0.05 Å from its relaxed structure's.", "segregation_energy_on_the_site_nearest_the_fault's_middle_eV": {"r2SCAN": -0.068, "PBEsol": -0.068, "RPBE": -0.054}, "agreement": "The methods agree on the sign. They span 0.014, or 22% of their mean size.", "sites": [{"height_ang": -1.06, "segregation_energy_eV": {"r2SCAN": -0.068, "PBEsol": -0.068, "RPBE": -0.054}, "r2SCAN": {"without_the_guest": {"neighbours_ang": "2 Cu at 2.471, 9 Cu at 2.529, 1 Cu at 3.018, 1 Cu at 3.081", "bader_charge_e": 0.0}, "neighbours_ang": "2 Cu at 2.550, 2 Cu at 2.577, 4 Cu at 2.599, 3 Cu at 2.616, 1 Cu at 3.000, 1 Cu at 3.063", "move_off_the_site_ang": 0.03, "bader_charge_e": -0.58, "segregation_on_the_coarser_mesh_eV": -0.07}}, {"height_ang": -3.13, "segregation_energy_eV": {"r2SCAN": -0.005, "PBEsol": -0.005, "RPBE": -0.003}, "r2SCAN": {"without_the_guest": {"neighbours_ang": "12 Cu at 2.529", "bader_charge_e": 0.0}, "neighbours_ang": "6 Cu at 2.587, 6 Cu at 2.603", "move_off_the_site_ang": 0.0, "bader_charge_e": -0.58, "segregation_on_the_coarser_mesh_eV": -0.003}}, {"height_ang": -5.19, "segregation_energy_eV": {"r2SCAN": -0.002}, "r2SCAN": {"without_the_guest": {"neighbours_ang": "12 Cu at 2.528", "bader_charge_e": 0.0}, "neighbours_ang": "6 Cu at 2.587, 6 Cu at 2.600", "move_off_the_site_ang": 0.0, "bader_charge_e": -0.58, "segregation_on_the_coarser_mesh_eV": -0.001}}, {"height_ang": -9.32, "segregation_energy_eV": {"r2SCAN": 0.0}, "r2SCAN": {"without_the_guest": {"neighbours_ang": "12 Cu at 2.528", "bader_charge_e": 0.0}, "neighbours_ang": "6 Cu at 2.588, 6 Cu at 2.601", "move_off_the_site_ang": 0.0, "bader_charge_e": -0.59, "segregation_on_the_coarser_mesh_eV": -0.001}}, {"height_ang": -11.39, "role": "the reference", "stands_at_eV": 0.0, "r2SCAN": {"without_the_guest": {"neighbours_ang": "12 Cu at 2.528", "bader_charge_e": 0.0}, "neighbours_ang": "6 Cu at 2.588, 6 Cu at 2.601", "move_off_the_site_ang": 0.0, "bader_charge_e": -0.58}}], "change_in_the_fault's_energy_for_each_percent_of_those_sites_mJ_per_m2": {"about": "It's an estimate for dilute guests spread at random, with no segregation. One part sums the energies on the 6 atomic planes of Cu nearest the fault, and is uncertain by about 0.9, from the reference alone. The other is from the fault's own stress, as each per cent changes the lattice by +0.204%, taken as alike along all axes.", "r2SCAN": -2.7, "its_parts": {"from_the_sites": -4.4, "from_the_lattice": 1.7}}, "relaxation_volume_at_the_reference_from_the_cell's_pressure_r2SCAN_ang3": 7.0, "clean_fault_r2SCAN": {"energy_mJ_per_m2": 187, "expansion_along_the_normal_ang": 0.06, "volume_for_each_site_ang3": 11.46}, "perfect_crystal_r2SCAN": {"space_group": "Fm-3m (225)", "unstrained_cell_to_which_the_indices_refer": {"a_ang": 3.576, "b_ang": 3.576, "c_ang": 3.576, "alpha": 90.0, "beta": 90.0, "gamma": 90.0}, "bulk_modulus_at_fixed_shape_and_sites_GPa": 162}, "structures_r2SCAN": {"about": "The atoms are those nearest the guest, in Å from it, with z along the fault's normal.", "cell_ang": [[7.585, -4.379, 0.0], [0.0, 8.759, 0.0], [-0.594, -0.343, 22.775]], "at_a_height_of_-1.06_ang": ["Au 0.000 0.000 0.000", "Cu -0.615 1.151 2.191", "Cu 0.689 -1.108 2.191", "Cu 1.293 -2.230 -0.015", "Cu -1.285 2.234 -0.015", "Cu -1.308 -2.244 -0.036", "Cu -2.598 -0.010 -0.036", "Cu 1.307 2.246 -0.041", "Cu 2.599 0.009 -0.041", "Cu 0.002 1.492 -2.149", "Cu 1.293 -0.744 -2.149", "Cu -1.291 -0.745 -2.151", "Cu -1.856 -1.072 2.099", "Cu 1.934 1.117 2.096", "Cu 0.002 -2.915 -2.103", "Cu -2.524 1.459 -2.103", "Cu 2.529 1.460 -2.118", "Cu -0.589 -3.266 2.102", "Cu -3.123 1.123 2.102", "Cu 3.200 -1.072 2.102", "Cu 0.671 3.308 2.102", "Cu -0.599 -0.346 4.196", "Cu -1.864 3.320 2.114", "Cu 1.943 -3.275 2.114", "Cu 3.791 2.189 -0.042", "Cu 0.003 -4.376 -0.030", "Cu -3.788 2.191 -0.030", "Cu -1.260 3.658 -2.105", "Cu 2.537 -2.920 -2.105", "Cu 3.805 -0.736 -2.113"], "at_the_reference": ["Au 0.000 0.000 0.000", "Cu 1.294 2.241 0.000", "Cu 2.588 0.000 0.000", "Cu -1.294 -2.241 0.000", "Cu 1.294 -2.241 0.000", "Cu -2.588 0.000 0.000", "Cu -1.294 2.241 0.000", "Cu -1.296 -0.748 -2.127", "Cu -1.296 0.748 2.127", "Cu 0.000 1.496 -2.127", "Cu 0.000 -1.496 2.127", "Cu 1.296 -0.748 -2.127", "Cu 1.296 0.748 2.127", "Cu -2.529 -1.460 2.078", "Cu 2.529 1.460 -2.078", "Cu 2.529 -1.460 2.078", "Cu 0.000 -2.920 -2.078", "Cu 0.000 2.920 2.078", "Cu -2.529 1.460 -2.078", "Cu 3.793 2.190 0.000", "Cu 0.000 4.379 0.000", "Cu 3.793 -2.190 0.000", "Cu 3.802 -0.735 -2.079", "Cu -2.537 2.925 2.079", "Cu -1.265 3.660 -2.079", "Cu -1.265 -3.660 2.079", "Cu 1.265 3.660 -2.079", "Cu 1.265 -3.660 2.079", "Cu 2.537 -2.925 -2.079", "Cu -3.802 0.735 2.079"]}, "run_times": ["r²SCAN relaxation of the perfect crystal, in the DFT code (1 atoms): 12 s on 8 vCPUs (AMD EPYC).", "r²SCAN single points of the perfect crystal, in the DFT code (11 atoms): 170 s on 8 vCPUs (AMD EPYC).", "r²SCAN relaxations and single points along a slip, in the DFT code, 2 runs (11 atoms): 108 to 1,056 s each on 16 vCPUs (AMD EPYC).", "a search of a guest's sites and forms on the learned potential PET-MAD (132 atoms): 48 s on 16 vCPUs (Intel Xeon).", "r²SCAN runs of the wide cell without a guest, in the DFT code, 2 runs (132 atoms): 86 to 477 s each on 16 vCPUs (AMD EPYC).", "r²SCAN relaxation and single point of a guest at one site, in the DFT code, 5 runs (132 atoms): 865 to 1,351 s each on 16 vCPUs (AMD EPYC).", "PBEsol search for the perfect crystal's volume, in the DFT code (1 atoms): 4 s on 8 vCPUs (AMD EPYC).", "PBEsol single points on r²SCAN's structures, in the DFT code, 3 runs (132 atoms): 346 to 625 s each on 16 vCPUs (AMD EPYC).", "RPBE search for the perfect crystal's volume, in the DFT code (1 atoms): 6 s on 8 vCPUs (AMD EPYC).", "RPBE single points on r²SCAN's structures, in the DFT code, 3 runs (132 atoms): 283 to 445 s each on 16 vCPUs (AMD EPYC)."]}